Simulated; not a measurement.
{"material": "P4₂/mnm CoF₂(100) on Pbcn AlTaO₄(010)", "family": "junctions of semiconductors and insulators", "design": {"substrate": "AlTaO4", "film": "CoF2", "fit": 1}, "method": "One abrupt interface between two stoichiometric slabs in vacuum, at 0 K, with the film strained to the substrate. Indices are on the axes of each space group's standard setting. Each crystal was relaxed beforehand in r²SCAN+rVV10 in VASP. The learned potential PET-MAD ranked its faces and endings, and with D3 chose the arrangement, and but for magnetic metals and some other magnets set the film's thinning and inner displacements and each slab's far face, which DFT holds as they are. r²SCAN+rVV10 in our DFT code (PAW, 480 eV, dipole correction) relaxed up to 6 Å on each side of the interface, and the same atoms of each slab alone, for up to three pairs of endings. The values are those of the pair with the highest work of separation less the cost of its two cuts, which is the potential's less what the bare slabs gain in DFT. Band edges are those of the unstrained bulk crystals in HSE06, plus any spin–orbit shift from r²SCAN in VASP, lined up by the atoms' potentials in each slab's middle, and followed to the interface along any field there.", "check_against_measurements": {"summary": "The valence offsets were compared with published measurements on 103 pairs, whatever face was measured, and the conduction offsets on 40, many of them derived from measured gaps. They were 0.91 and 0.93 eV off (root mean square). Half of the valence offsets were within 0.38 eV, but 19 missed by over 1 eV, and the worst by 3.9 eV. Sorted afterwards, those with a face that is said to be made neutral by a partly filled plane, or with a warning of a field, did no better than predicting no change, and those with a gap of over 6 eV were about 1.2 eV off. The work and the dipole are unchecked. About a fifth of the library was added after this comparison: most of its magnets, ordered alloys and semimetals, every crystal of over 24 atoms, and those with Pr, Nd or a noble gas.", "properties": {"valence offset": {"bar": "missed, with a mean error in a change of 0.92 eV, against a bar of 0.35 and 1.76 for predicting no change", "least_change_taken_as_resolved": "0.95 eV"}, "conduction offset": {"bar": "missed, with a mean error in a change of 0.70 eV, against a bar of 0.35 and 1.42 for predicting no change", "least_change_taken_as_resolved": "0.95 eV"}}}, "warnings": ["HSE06 can miss a magnet's gap by over 1 eV. It makes those of iron(III)'s and chromium(III)'s oxides too wide, and those of manganese(II)'s compounds too narrow.", "Nothing tests how far the two crystals would react in time, or whether this interface could be grown. Other faces, endings or oxygen contents can give very different values."], "caution": "Some of these results are doubtful; see the notes after them.", "substrate": {"formula": "AlTaO4", "space_group": "Pbcn", "lattice_lengths_A": [4.462, 11.259, 4.749], "face": "(010)", "cells_in_the_ending": 1, "outer_planes_before_relaxing": "AlO₂, TaO₂ at 1.4 Å, TaO₂ at 2.9 Å", "on_the_relaxed_bare_face": "each element's outermost atom lies at a depth of 0.0 Å for O, 0.4 Å for Al and 1.2 Å for Ta", "hse06_gap_eV": 4.98, "r2scan_rvv10_gap_without_spin_orbit_coupling_eV": 3.94, "spin_orbit_coupling_included": true, "bare_ionisation_energy_eV": 7.73, "bare_electron_affinity_eV": 2.75}, "film": {"formula": "CoF2", "space_group": "P4_2/mnm", "lattice_lengths_A": [4.632, 4.632, 3.179], "face": "(100)", "cells_in_the_ending": 1, "outer_planes_before_relaxing": "F, Co at 0.9 Å, F at 1.8 Å, F at 2.3 Å", "on_the_relaxed_bare_face": "each element's outermost atom lies at a depth of 0.0 Å for F and 0.9 Å for Co", "space_group_note": "The group is that without the spins. The cell was relaxed in a magnetic order of lower symmetry.", "note": "The lattice lengths are the unstrained crystal's, and the bare levels the strained film's.", "hse06_gap_eV": 4.97, "r2scan_rvv10_gap_without_spin_orbit_coupling_eV": 1.71, "spin_orbit_coupling_included": false, "bare_ionisation_energy_eV": 8.0, "bare_electron_affinity_eV": 3.04}, "fit": "3 cells of CoF₂(100) on 2 of AlTaO₄(010), with [010] along [100], in 42.4 Å² and 168 atoms; the film is strained by −0.4% and −3.6% in the plane and +3.1% along its normal", "values": {"valence_offset_eV": 0.2, "conduction_offset_eV": 0.18, "work_of_separation_J_per_m2": 1.68, "shortest_distance_across_A": 1.78, "interface_dipole_eV": 0.47, "alignment": "staggered (type II), with the lower conduction edge in AlTaO₄ and the higher valence edge in CoF₂"}, "standard_errors": {}, "definitions": {"valence_offset_eV": "The film's valence edge less the substrate's.", "conduction_offset_eV": "The film's conduction edge less the substrate's.", "work_of_separation_J_per_m2": "The energy to part the interface into two relaxed slabs, with the film still strained.", "shortest_distance_across_A": "The shortest distance between an atom of the substrate and one of the film.", "interface_dipole_eV": "How far joining raises the film's levels against the substrate's, from where a common vacuum level puts them."}, "search": ["the learned potential PET-MAD, with D3's dispersion, relaxed 32 placings, and has a work of separation of 1.68 J/m² for this one", "AlTaO₄ ends, before relaxing and in one cell of its face, in AlO₂, TaO₂ at 1.4 Å, TaO₂ at 2.9 Å", "CoF₂ ends, before relaxing and in one cell of its face, in F, Co at 0.9 Å, F at 1.8 Å, F at 2.3 Å", "the potential has no spin, and was given Zn in place of Co"], "other_endings": [], "bonding": "shortest distance across 1.78 Å (F–Al, the film's atom first); contacts within 1.17 times their covalent radii and 0.7 Å of both atoms' shortest: F–Al 7.1 per nm² at 1.78–1.85 Å, Co–O 4.7 per nm² at 1.93–1.95 Å", "magnetism": ["bulk CoF₂ is antiferromagnetic, with 2.7 µB on Co, which came lowest from 7 collinear starts in VASP's r²SCAN before it was relaxed; longer and non-collinear orders weren't tried, and the real crystal's may differ", "in our DFT code's spheres, which differ from VASP's, its magnetic atoms nearest the interface have 2.5 µB on Co, against 2.5 µB on Co at the bare face; inside the slab they have 2.6 µB on Co", "CoF₂'s cells are counted as magnetic ones, and its slab's moments needn't cancel", "with spins started as in the bulk, the joined cell has 0.0 µB, and its parts 0.0"], "moments_of_the_structures_atoms_bohr_magnetons": [-0.0, 0.0, 0.0, -0.0, 0.0, 0.0, -0.0, -0.0, -0.0, 0.0, 0.0, 0.0, 0.0, 0.0, 0.0, -0.0, -0.0, 0.0, 0.0, -0.0, 0.0, -0.0, -0.0, -0.0, 0.0, 0.0, -0.0, 0.0, 0.0, 0.0, 0.0, 0.0, 0.0, 0.0, 0.0, 0.0, 0.0, 0.0, 0.0, -0.0, 0.0, 0.0, 0.0, 0.0, 0.0, 0.0, 0.05, 0.03, 0.0, -0.0, 0.0, -0.0, 0.0, 0.0, 0.0, -0.0, 0.0, -0.0, -0.0, -0.0, 0.0, 0.0, 0.0, 0.0, 0.0, 0.0, -0.0, 0.0, 0.0, -0.0, 0.0, -0.0, -0.0, -0.0, 0.0, 0.0, 0.0, 0.0, 0.0, 0.0, 0.0, -0.0, 0.0, 0.0, 0.0, 0.0, 0.0, 0.0, 0.0, 0.0, 0.0, 0.0, 0.0, 0.0, 0.01, 0.05, -0.1, -2.53, -0.01, 0.02, 2.58, 0.02, -0.02, -2.58, -0.02, 0.02, 2.58, 0.02, -0.02, -2.58, -0.02, 0.02, 2.58, 0.02, -0.03, -2.59, -0.02, 0.03, 2.53, 0.05, -0.1, -2.53, -0.01, 0.02, 2.58, 0.02, -0.02, -2.58, -0.02, 0.02, 2.58, 0.02, -0.02, -2.58, -0.02, 0.02, 2.57, 0.02, -0.02, -2.57, -0.03, 0.04, 2.52, 0.05, -0.1, -2.53, -0.01, 0.02, 2.58, 0.02, -0.02, -2.58, -0.02, 0.02, 2.58, 0.02, -0.02, -2.58, -0.02, 0.02, 2.58, 0.02, -0.02, -2.59, -0.04, 0.02, 2.54, 0.06], "structure": {"cell_A": [[4.462, 0.0, 0.0], [0.0, 9.498, 0.0], [0.0, 0.0, 56.0]], "symbols": "O O Al Ta O O O O Ta Al O O O O Al Ta O O O O Ta Al O O O O Al Ta O O O O Ta Al O O O O Al Ta O O O O Ta Al O O O O Al Ta O O O O Ta Al O O O O Al Ta O O O O Ta Al O O O O Al Ta O O O O Ta Al O O O O Al Ta O O O O Ta Al O O F Co F F Co F F Co F F Co F F Co F F Co F F Co F F Co F F Co F F Co F F Co F F Co F F Co F F Co F F Co F F Co F F Co F F Co F F Co F F Co F F Co F F Co F F Co F F Co F", "substrate_atoms": 96, "positions_from_the_learned_potential_A": [[1.18, 4.62, 7.39], [3.28, 2.5, 7.39], [0.0, 1.19, 7.75], [2.23, 3.56, 8.57], [0.96, 2.09, 8.93], [3.5, 0.29, 8.94], [1.24, 4.4, 10.31], [3.22, 2.72, 10.31], [4.46, 1.19, 10.61], [2.23, 3.56, 11.68], [1.19, 2.02, 11.82], [3.27, 0.36, 11.82], [3.27, 2.74, 13.1], [1.19, 4.39, 13.1], [2.23, 1.19, 13.19], [0.0, 3.56, 14.35], [3.24, 0.39, 14.56], [1.22, 1.99, 14.56], [3.45, 2.76, 15.98], [1.01, 4.36, 15.98], [2.23, 1.19, 16.19], [0.0, 3.56, 17.35], [3.42, 0.36, 17.44], [1.04, 2.01, 17.44], [1.04, 4.39, 18.73], [3.42, 2.74, 18.73], [0.0, 1.19, 18.82], [2.23, 3.56, 19.98], [1.01, 1.99, 20.19], [3.45, 0.39, 20.19], [1.22, 4.36, 21.61], [3.24, 2.76, 21.61], [0.0, 1.19, 21.82], [2.23, 3.56, 22.98], [1.19, 2.01, 23.07], [3.27, 0.36, 23.07], [3.28, 2.75, 24.37], [1.19, 4.38, 24.36], [2.25, 1.19, 24.47], [0.01, 3.56, 25.62], [3.24, 0.36, 25.83], [1.25, 2.01, 25.85], [3.54, 2.69, 27.27], [0.93, 4.42, 27.25], [2.21, 1.25, 27.5], [4.45, 3.59, 28.65], [3.18, 0.13, 28.78], [1.23, 2.19, 28.75], [1.18, 9.37, 7.39], [3.28, 7.25, 7.39], [0.0, 5.94, 7.75], [2.23, 8.31, 8.57], [0.96, 6.83, 8.93], [3.5, 5.04, 8.94], [1.24, 9.15, 10.31], [3.22, 7.47, 10.31], [4.46, 5.94, 10.61], [2.23, 8.31, 11.68], [1.19, 6.77, 11.82], [3.27, 5.1, 11.82], [3.27, 7.49, 13.1], [1.19, 9.13, 13.1], [2.23, 5.94, 13.19], [0.0, 8.31, 14.35], [3.24, 5.14, 14.56], [1.22, 6.74, 14.56], [3.45, 7.51, 15.98], [1.01, 9.11, 15.98], [2.23, 5.94, 16.19], [0.0, 8.31, 17.35], [3.42, 5.11, 17.44], [1.04, 6.76, 17.44], [1.04, 9.13, 18.73], [3.42, 7.49, 18.73], [0.0, 5.94, 18.82], [2.23, 8.31, 19.98], [1.01, 6.74, 20.19], [3.45, 5.14, 20.19], [1.22, 9.11, 21.61], [3.24, 7.51, 21.61], [0.0, 5.94, 21.82], [2.23, 8.31, 22.98], [1.19, 6.76, 23.07], [3.27, 5.11, 23.07], [3.27, 7.48, 24.35], [1.19, 9.14, 24.35], [2.22, 5.94, 24.46], [4.46, 8.32, 25.58], [3.21, 5.12, 25.82], [1.23, 6.77, 25.81], [3.54, 7.45, 27.28], [0.97, 9.2, 27.23], [2.25, 5.9, 27.47], [0.07, 8.34, 28.51], [3.23, 4.96, 28.67], [1.23, 6.91, 28.81], [3.25, 6.71, 48.61], [3.87, 8.3, 47.67], [0.49, 6.72, 46.82], [2.67, 8.3, 46.08], [1.69, 6.72, 45.24], [0.75, 8.3, 44.35], [2.98, 6.72, 43.72], [3.92, 8.3, 42.83], [0.35, 6.72, 41.91], [2.58, 8.3, 41.36], [1.68, 6.72, 40.44], [0.79, 8.3, 39.51], [3.03, 6.71, 38.98], [3.92, 8.3, 38.05], [0.35, 6.72, 37.13], [2.58, 8.3, 36.58], [1.68, 6.72, 35.66], [0.8, 8.27, 34.68], [3.0, 6.72, 34.11], [3.9, 8.29, 33.21], [0.43, 6.71, 32.26], [2.72, 8.21, 31.54], [1.62, 6.75, 30.69], [0.53, 8.74, 30.17], [3.25, 0.38, 48.61], [3.87, 1.96, 47.67], [0.49, 0.39, 46.82], [2.67, 1.97, 46.08], [1.69, 0.39, 45.24], [0.75, 1.97, 44.35], [2.98, 0.39, 43.72], [3.92, 1.97, 42.83], [0.35, 0.39, 41.91], [2.58, 1.97, 41.36], [1.68, 0.39, 40.44], [0.79, 1.96, 39.51], [3.03, 0.38, 38.98], [3.92, 1.97, 38.05], [0.35, 0.39, 37.13], [2.58, 1.97, 36.58], [1.68, 0.39, 35.66], [0.78, 1.97, 34.77], [3.01, 0.33, 34.22], [3.88, 1.97, 33.37], [0.12, 0.47, 32.26], [2.38, 1.74, 31.93], [3.34, 0.53, 30.65], [3.58, 2.71, 30.04], [3.25, 3.55, 48.61], [3.87, 5.13, 47.67], [0.49, 3.55, 46.82], [2.67, 5.13, 46.08], [1.69, 3.55, 45.24], [0.75, 5.13, 44.35], [2.98, 3.55, 43.72], [3.92, 5.14, 42.83], [0.35, 3.56, 41.91], [2.58, 5.14, 41.36], [1.68, 3.55, 40.44], [0.79, 5.13, 39.51], [3.03, 3.55, 38.98], [3.92, 5.14, 38.05], [0.35, 3.56, 37.13], [2.58, 5.14, 36.58], [1.68, 3.55, 35.66], [0.76, 5.15, 34.74], [2.93, 3.59, 34.08], [3.96, 5.16, 33.2], [0.39, 3.51, 32.4], [2.64, 5.24, 31.66], [1.98, 3.43, 31.04], [0.84, 4.51, 29.98]], "relaxed_positions_A": [[1.18, 4.62, 7.39], [3.28, 2.5, 7.39], [0.0, 1.19, 7.75], [2.23, 3.56, 8.57], [0.96, 2.09, 8.93], [3.5, 0.29, 8.94], [1.24, 4.4, 10.31], [3.22, 2.72, 10.31], [4.46, 1.19, 10.61], [2.23, 3.56, 11.68], [1.19, 2.02, 11.82], [3.27, 0.36, 11.82], [3.27, 2.74, 13.1], [1.19, 4.39, 13.1], [2.23, 1.19, 13.19], [0.0, 3.56, 14.35], [3.24, 0.39, 14.56], [1.22, 1.99, 14.56], [3.45, 2.76, 15.98], [1.01, 4.36, 15.98], [2.23, 1.19, 16.19], [0.0, 3.56, 17.35], [3.42, 0.36, 17.44], [1.04, 2.01, 17.44], [1.04, 4.39, 18.73], [3.42, 2.74, 18.73], [0.0, 1.19, 18.82], [2.23, 3.56, 19.98], [1.01, 1.99, 20.19], [3.45, 0.39, 20.19], [1.22, 4.36, 21.61], [3.24, 2.76, 21.61], [0.0, 1.19, 21.82], [2.23, 3.56, 22.98], [1.19, 2.01, 23.07], [3.27, 0.36, 23.07], [3.28, 2.74, 24.37], [1.19, 4.38, 24.36], [2.25, 1.19, 24.47], [0.01, 3.57, 25.62], [3.24, 0.37, 25.84], [1.26, 2.02, 25.85], [3.56, 2.68, 27.27], [0.91, 4.44, 27.24], [2.21, 1.27, 27.52], [4.45, 3.61, 28.65], [3.21, 0.15, 28.76], [1.29, 2.25, 28.81], [1.18, 9.37, 7.39], [3.28, 7.25, 7.39], [0.0, 5.94, 7.75], [2.23, 8.31, 8.57], [0.96, 6.83, 8.93], [3.5, 5.04, 8.94], [1.24, 9.15, 10.31], [3.22, 7.47, 10.31], [4.46, 5.94, 10.61], [2.23, 8.31, 11.68], [1.19, 6.77, 11.82], [3.27, 5.1, 11.82], [3.27, 7.49, 13.1], [1.19, 9.13, 13.1], [2.23, 5.94, 13.19], [0.0, 8.31, 14.35], [3.24, 5.14, 14.56], [1.22, 6.74, 14.56], [3.45, 7.51, 15.98], [1.01, 9.11, 15.98], [2.23, 5.94, 16.19], [0.0, 8.31, 17.35], [3.42, 5.11, 17.44], [1.04, 6.76, 17.44], [1.04, 9.13, 18.73], [3.42, 7.49, 18.73], [0.0, 5.94, 18.82], [2.23, 8.31, 19.98], [1.01, 6.74, 20.19], [3.45, 5.14, 20.19], [1.22, 9.11, 21.61], [3.24, 7.51, 21.61], [0.0, 5.94, 21.82], [2.23, 8.31, 22.98], [1.19, 6.76, 23.07], [3.27, 5.11, 23.07], [3.27, 7.49, 24.35], [1.19, 9.15, 24.35], [2.22, 5.94, 24.45], [4.45, 8.33, 25.58], [3.22, 5.12, 25.82], [1.23, 6.77, 25.81], [3.55, 7.45, 27.27], [0.97, 9.22, 27.24], [2.25, 5.91, 27.47], [0.07, 8.34, 28.5], [3.19, 4.94, 28.68], [1.23, 6.92, 28.78], [3.24, 6.71, 48.59], [3.86, 8.29, 47.65], [0.48, 6.72, 46.81], [2.66, 8.3, 46.06], [1.67, 6.71, 45.22], [0.73, 8.3, 44.33], [2.96, 6.72, 43.7], [3.9, 8.3, 42.81], [0.33, 6.72, 41.89], [2.56, 8.3, 41.35], [1.67, 6.72, 40.42], [0.78, 8.29, 39.5], [3.01, 6.71, 38.96], [3.9, 8.3, 38.03], [0.33, 6.72, 37.11], [2.56, 8.3, 36.57], [1.67, 6.72, 35.65], [0.78, 8.29, 34.69], [2.99, 6.69, 34.12], [3.89, 8.26, 33.21], [0.4, 6.7, 32.27], [2.71, 8.18, 31.53], [1.59, 6.68, 30.69], [0.49, 8.69, 30.19], [3.24, 0.38, 48.59], [3.86, 1.96, 47.65], [0.48, 0.38, 46.81], [2.66, 1.96, 46.06], [1.67, 0.38, 45.22], [0.73, 1.96, 44.33], [2.96, 0.38, 43.7], [3.9, 1.97, 42.81], [0.33, 0.39, 41.89], [2.56, 1.97, 41.35], [1.67, 0.38, 40.42], [0.78, 1.96, 39.5], [3.01, 0.38, 38.96], [3.9, 1.97, 38.03], [0.33, 0.39, 37.11], [2.56, 1.97, 36.57], [1.67, 0.38, 35.65], [0.76, 1.97, 34.76], [3.02, 0.34, 34.21], [3.88, 1.98, 33.32], [0.14, 0.44, 32.29], [2.38, 1.73, 31.92], [3.36, 0.46, 30.67], [3.63, 2.68, 30.02], [3.24, 3.54, 48.59], [3.86, 5.13, 47.65], [0.48, 3.55, 46.81], [2.66, 5.13, 46.06], [1.67, 3.55, 45.22], [0.73, 5.13, 44.33], [2.96, 3.55, 43.7], [3.9, 5.13, 42.81], [0.33, 3.56, 41.89], [2.56, 5.14, 41.35], [1.67, 3.55, 40.42], [0.78, 5.13, 39.5], [3.01, 3.55, 38.96], [3.9, 5.13, 38.03], [0.33, 3.56, 37.11], [2.56, 5.14, 36.57], [1.67, 3.55, 35.65], [0.75, 5.14, 34.73], [2.98, 3.58, 34.14], [3.95, 5.12, 33.18], [0.41, 3.5, 32.37], [2.64, 5.17, 31.65], [1.96, 3.36, 30.9], [0.79, 4.59, 30.0]], "largest_force_eV_per_A": 0.04}, "notes_on_the_results": {"warnings": ["CoF₂'s d shells can be filled in several ways of nearly equal energy, and no lower one was sought, in the bulk or in a slab. Its gap and the work are less sure for that.", "The joined cell has rearranged, moving an atom of Co in CoF₂ by 2.8 Å, and another search could end elsewhere."]}, "run_times": ["structure search with the learned potential PET-MAD and D3 (168 atoms): 398 s on 16 vCPUs (Intel Xeon).", "r²SCAN+rVV10 potentials and edges of a bulk crystal in our DFT code, 2 runs (6 to 24 atoms): 6 to 7 s each on 16 vCPUs (AMD EPYC).", "HSE06 band edges of a bulk crystal in our DFT code (24 atoms): 12 s on 60 vCPUs (AMD EPYC).", "HSE06 band edges of a bulk crystal in our DFT code (6 atoms): 8 s on 16 vCPUs (AMD EPYC).", "r²SCAN+rVV10 relaxation of a slab in our DFT code, 3 runs (72 to 168 atoms): 65 to 1,641 s each on 16 vCPUs (Intel Xeon).", "r²SCAN+rVV10 single point of a slab in our DFT code, 3 runs (72 to 168 atoms): 40 to 857 s each on 16 vCPUs (Intel Xeon)."]}